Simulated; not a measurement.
{"material": "Pnma LaYO₃(001) on F-43m GaSb(110)", "family": "junctions of semiconductors and insulators", "design": {"substrate": "GaSb", "film": "LaYO3", "fit": 1}, "method": "One abrupt interface between two stoichiometric slabs in vacuum, at 0 K, with the film strained to the substrate. Indices are on the axes of each space group's standard setting. Each crystal was relaxed beforehand in r²SCAN+rVV10 in VASP. The learned potential PET-MAD ranked its faces and endings, and with D3 chose the arrangement, and but for magnetic metals and some other magnets set the film's thinning and inner displacements and each slab's far face, which DFT holds as they are. r²SCAN+rVV10 in our DFT code (PAW, 480 eV, dipole correction) relaxed up to 6 Å on each side of the interface, and the same atoms of each slab alone, for up to three pairs of endings. The values are those of the pair with the highest work of separation less the cost of its two cuts, which is the potential's less what the bare slabs gain in DFT. Band edges are those of the unstrained bulk crystals in HSE06, plus any spin–orbit shift from r²SCAN in VASP, lined up by the atoms' potentials in each slab's middle, and followed to the interface along any field there.", "check_against_measurements": {"summary": "The valence offsets were compared with published measurements on 103 pairs, whatever face was measured, and the conduction offsets on 40, many of them derived from measured gaps. They were 0.91 and 0.93 eV off (root mean square). Half of the valence offsets were within 0.38 eV, but 19 missed by over 1 eV, and the worst by 3.9 eV. Sorted afterwards, those with a face that is said to be made neutral by a partly filled plane, or with a warning of a field, did no better than predicting no change, and those with a gap of over 6 eV were about 1.2 eV off. The work and the dipole are unchecked. About a fifth of the library was added after this comparison: most of its magnets, ordered alloys and semimetals, every crystal of over 24 atoms, and those with Pr, Nd or a noble gas.", "properties": {"valence offset": {"bar": "missed, with a mean error in a change of 0.92 eV, against a bar of 0.35 and 1.76 for predicting no change", "least_change_taken_as_resolved": "0.95 eV"}, "conduction offset": {"bar": "missed, with a mean error in a change of 0.70 eV, against a bar of 0.35 and 1.42 for predicting no change", "least_change_taken_as_resolved": "0.95 eV"}}}, "known_limit": "Our DFT code often warns that a k-mesh, which is shifted off Γ, lacks the crystal's symmetry. For 107 bulk crystals with that warning, the HSE06 gaps were within 0.1 eV of VASP's. Its effect on the slabs is untested.", "warnings": ["Nothing tests how far the two crystals would react in time, or whether this interface could be grown. Other faces, endings or oxygen contents can give very different values."], "substrate": {"formula": "GaSb", "space_group": "F-43m", "lattice_lengths_A": [6.11, 6.11, 6.11], "face": "(110)", "cells_in_the_ending": 1, "outer_planes_before_relaxing": "GaSb, GaSb at 2.2 Å", "on_the_relaxed_bare_face": "each element's outermost atom lies at a depth of 0.0 Å for Sb and 0.8 Å for Ga", "hse06_gap_eV": 0.61, "r2scan_rvv10_gap_without_spin_orbit_coupling_eV": 0.49, "spin_orbit_coupling_included": true, "bare_ionisation_energy_eV": 4.56, "bare_electron_affinity_eV": 3.95}, "film": {"formula": "LaYO3", "space_group": "Pnma", "lattice_lengths_A": [6.075, 8.487, 5.868], "face": "(001)", "cells_in_the_ending": 1, "outer_planes_before_relaxing": "O₂, O at 0.4 Å, La₂Y₂ at 1.1 Å, O at 1.9 Å", "on_the_relaxed_bare_face": "each element's outermost atom lies at a depth of 0.0 Å for O, 0.6 Å for La and 0.9 Å for Y", "note": "The lattice lengths are the unstrained crystal's, and the bare levels the strained film's.", "hse06_gap_eV": 6.36, "r2scan_rvv10_gap_without_spin_orbit_coupling_eV": 4.99, "spin_orbit_coupling_included": true, "bare_ionisation_energy_eV": 5.74, "bare_electron_affinity_eV": -0.62}, "fit": "1 cell of LaYO₃(001) on 2 of GaSb(110), with [100] along [001], in 52.8 Å² and 114 atoms; the film is strained by +1.8% and +0.6% in the plane and −1.0% along its normal", "values": {"valence_offset_eV": -3.01, "conduction_offset_eV": 2.73, "work_of_separation_J_per_m2": 1.38, "shortest_distance_across_A": 1.92, "interface_dipole_eV": -1.84, "alignment": "straddling (type I), with the lower conduction edge in GaSb and the higher valence edge in GaSb"}, "standard_errors": {}, "definitions": {"valence_offset_eV": "The film's valence edge less the substrate's.", "conduction_offset_eV": "The film's conduction edge less the substrate's.", "work_of_separation_J_per_m2": "The energy to part the interface into two relaxed slabs, with the film still strained.", "shortest_distance_across_A": "The shortest distance between an atom of the substrate and one of the film.", "interface_dipole_eV": "How far joining raises the film's levels against the substrate's, from where a common vacuum level puts them."}, "search": ["the learned potential PET-MAD, with D3's dispersion, relaxed 32 placings, and has a work of separation of 1.38 J/m² for this one", "GaSb ends, before relaxing and in one cell of its face, in GaSb, GaSb at 2.2 Å", "LaYO₃ ends, before relaxing and in one cell of its face, in O₂, O at 0.4 Å, La₂Y₂ at 1.1 Å, O at 1.9 Å"], "other_endings": [], "bonding": "shortest distance across 1.92 Å (O–Ga, the film's atom first); contacts within 1.17 times their covalent radii and 0.7 Å of both atoms' shortest: O–Ga 3.8 per nm² at 1.92 Å, La–Sb 3.8 per nm² at 3.49–3.58 Å, Y–Sb 7.6 per nm² at 3.53–3.65 Å", "structure": {"cell_A": [[0.0, 6.11, 0.0], [-8.64, 0.0, 0.0], [0.0, 0.0, 56.0]], "symbols": "Ga Sb Ga Sb Ga Sb Ga Sb Ga Sb Ga Sb Ga Sb Ga Sb Ga Sb Ga Sb Ga Sb Ga Sb Ga Sb Ga Sb Ga Sb Ga Sb Ga Sb Ga Sb Ga Sb Ga Sb Ga Sb Ga Sb O O O La Y Y La O O O O O O La Y Y La O O O O O O La Y Y La O O O O O O La Y Y La O O O O O O La Y Y La O O O O O O La Y Y La O O O O O O La Y Y La O O O", "substrate_atoms": 44, "positions_from_the_learned_potential_A": [[-0.01, 0.46, 7.39], [-2.17, 1.74, 6.61], [-2.16, 3.03, 8.95], [-8.64, 4.57, 9.07], [-4.32, 0.01, 11.22], [-2.16, 1.55, 11.18], [-2.16, 3.05, 13.36], [-4.32, 4.58, 13.36], [-4.32, 0.0, 15.52], [-2.16, 1.53, 15.52], [-2.16, 3.05, 17.68], [-4.32, 4.58, 17.68], [-4.32, 0.0, 19.84], [-2.16, 1.53, 19.84], [-2.16, 3.05, 22.0], [-4.32, 4.58, 22.0], [-4.34, 6.1, 24.17], [-2.16, 1.5, 24.13], [-2.16, 3.05, 26.25], [-4.33, 4.55, 26.32], [-4.2, 0.03, 28.42], [-2.16, 1.75, 28.5], [-4.33, 0.46, 7.39], [-6.49, 1.74, 6.61], [-6.48, 3.03, 8.95], [-4.32, 4.57, 9.07], [-8.64, 0.01, 11.22], [-6.48, 1.55, 11.18], [-6.48, 3.05, 13.36], [0.0, 4.58, 13.36], [0.0, 0.0, 15.52], [-6.48, 1.53, 15.52], [-6.48, 3.05, 17.68], [0.0, 4.58, 17.68], [0.0, 0.0, 19.84], [-6.48, 1.53, 19.84], [-6.48, 3.05, 22.0], [0.0, 4.58, 22.0], [-8.63, 6.11, 24.17], [-6.48, 1.53, 24.16], [-6.48, 2.98, 26.38], [-8.63, 4.55, 26.32], [-0.12, 0.02, 28.43], [-6.48, 1.58, 28.62], [-4.51, 3.45, 49.39], [-8.43, 3.45, 49.38], [-2.15, 1.79, 48.85], [-6.47, 4.47, 48.71], [-0.0, 1.43, 48.53], [-4.3, 1.43, 48.54], [-2.16, 4.14, 48.84], [-6.47, 0.78, 48.36], [-3.64, 5.53, 47.53], [-0.67, 5.53, 47.53], [-4.05, 2.21, 46.59], [-0.26, 2.2, 46.58], [-6.47, 3.94, 46.49], [-2.16, 0.87, 45.89], [-0.01, 4.28, 45.75], [-4.29, 4.28, 45.75], [-6.47, 1.56, 45.57], [-2.15, 4.6, 45.0], [-4.92, 0.01, 44.61], [-7.98, 6.08, 44.58], [-4.93, 3.06, 43.94], [-7.99, 3.03, 43.97], [-2.15, 1.57, 43.58], [-6.47, 4.56, 42.94], [-8.63, 1.2, 42.82], [-4.31, 1.2, 42.82], [-2.16, 3.95, 42.71], [-6.47, 0.83, 42.07], [-3.7, 5.44, 41.71], [-0.64, 5.49, 41.67], [-3.7, 2.39, 41.04], [-0.63, 2.43, 41.06], [-6.47, 3.88, 40.67], [-2.16, 0.89, 40.03], [-8.63, 4.25, 39.92], [-4.31, 4.25, 39.92], [-6.47, 1.5, 39.8], [-2.16, 4.62, 39.16], [-4.92, 0.01, 38.8], [-7.98, 6.08, 38.77], [-4.93, 3.06, 38.13], [-7.99, 3.03, 38.16], [-2.15, 1.57, 37.77], [-6.47, 4.56, 37.13], [-8.63, 1.2, 37.01], [-4.31, 1.2, 37.01], [-2.16, 3.95, 36.89], [-6.47, 0.83, 36.25], [-3.7, 5.44, 35.9], [-0.64, 5.49, 35.86], [-3.68, 2.52, 35.29], [-0.63, 2.54, 35.3], [-6.47, 3.93, 34.73], [-2.15, 0.92, 34.27], [-8.63, 4.3, 34.08], [-4.31, 4.29, 34.08], [-6.47, 1.46, 34.01], [-2.15, 4.6, 33.26], [-4.44, 0.35, 33.35], [-8.49, 0.35, 33.35], [-4.83, 3.22, 32.08], [-8.11, 3.22, 32.08], [-2.15, 1.66, 31.87], [-6.47, 4.4, 30.83], [-8.62, 1.16, 31.37], [-4.32, 1.16, 31.37], [-2.16, 4.05, 31.1], [-6.47, 0.46, 31.54], [-4.06, 5.32, 30.15], [-0.25, 5.32, 30.16]], "relaxed_positions_A": [[-0.01, 0.46, 7.39], [-2.17, 1.74, 6.61], [-2.16, 3.03, 8.95], [-8.64, 4.57, 9.07], [-4.32, 0.01, 11.22], [-2.16, 1.55, 11.18], [-2.16, 3.05, 13.36], [-4.32, 4.58, 13.36], [-4.32, 0.0, 15.52], [-2.16, 1.53, 15.52], [-2.16, 3.05, 17.68], [-4.32, 4.58, 17.68], [-4.32, 0.0, 19.84], [-2.16, 1.53, 19.84], [-2.16, 3.05, 22.0], [-4.32, 4.58, 22.0], [-4.34, 6.11, 24.17], [-2.16, 1.5, 24.14], [-2.16, 3.05, 26.26], [-4.34, 4.56, 26.32], [-4.21, 0.04, 28.43], [-2.16, 1.73, 28.5], [-4.33, 0.46, 7.39], [-6.49, 1.74, 6.61], [-6.48, 3.03, 8.95], [-4.32, 4.57, 9.07], [-8.64, 0.01, 11.22], [-6.48, 1.55, 11.18], [-6.48, 3.05, 13.36], [0.0, 4.58, 13.36], [0.0, 0.0, 15.52], [-6.48, 1.53, 15.52], [-6.48, 3.05, 17.68], [0.0, 4.58, 17.68], [0.0, 0.0, 19.84], [-6.48, 1.53, 19.84], [-6.48, 3.05, 22.0], [0.0, 4.58, 22.0], [-8.63, 6.11, 24.17], [-6.48, 1.54, 24.16], [-6.48, 2.98, 26.37], [-8.63, 4.56, 26.32], [-0.1, 0.03, 28.43], [-6.48, 1.59, 28.6], [-4.51, 3.46, 49.39], [-8.43, 3.46, 49.39], [-2.15, 1.8, 48.86], [-6.47, 4.48, 48.72], [-0.01, 1.44, 48.53], [-4.31, 1.44, 48.54], [-2.16, 4.15, 48.85], [-6.48, 0.79, 48.36], [-3.64, 5.53, 47.54], [-0.67, 5.54, 47.53], [-4.05, 2.22, 46.59], [-0.26, 2.21, 46.58], [-6.47, 3.95, 46.5], [-2.16, 0.88, 45.9], [-0.01, 4.29, 45.76], [-4.29, 4.29, 45.76], [-6.48, 1.57, 45.57], [-2.15, 4.61, 45.0], [-4.93, 0.02, 44.61], [-7.99, 6.08, 44.58], [-4.93, 3.07, 43.95], [-7.99, 3.04, 43.97], [-2.16, 1.57, 43.58], [-6.47, 4.57, 42.94], [-8.63, 1.21, 42.82], [-4.31, 1.21, 42.83], [-2.16, 3.96, 42.71], [-6.47, 0.84, 42.07], [-3.7, 5.45, 41.71], [-0.64, 5.5, 41.67], [-3.7, 2.4, 41.04], [-0.64, 2.44, 41.07], [-6.47, 3.89, 40.68], [-2.16, 0.9, 40.04], [-8.63, 4.26, 39.92], [-4.31, 4.26, 39.92], [-6.47, 1.51, 39.8], [-2.16, 4.63, 39.16], [-4.93, 0.02, 38.8], [-7.99, 6.08, 38.77], [-4.93, 3.07, 38.14], [-7.99, 3.04, 38.16], [-2.16, 1.57, 37.77], [-6.47, 4.57, 37.13], [-8.63, 1.21, 37.01], [-4.31, 1.21, 37.02], [-2.16, 3.96, 36.9], [-6.47, 0.84, 36.26], [-3.7, 5.45, 35.9], [-0.64, 5.5, 35.86], [-3.69, 2.53, 35.3], [-0.61, 2.55, 35.31], [-6.48, 3.95, 34.74], [-2.15, 0.92, 34.27], [-8.63, 4.3, 34.08], [-4.32, 4.3, 34.09], [-6.47, 1.48, 34.0], [-2.15, 4.59, 33.27], [-4.45, 0.34, 33.35], [-8.49, 0.35, 33.35], [-4.84, 3.2, 32.1], [-8.1, 3.21, 32.1], [-2.15, 1.65, 31.89], [-6.47, 4.39, 30.84], [-8.63, 1.15, 31.37], [-4.32, 1.15, 31.38], [-2.16, 4.05, 31.11], [-6.47, 0.46, 31.54], [-4.07, 5.31, 30.15], [-0.24, 5.31, 30.15]], "largest_force_eV_per_A": 0.034}, "run_times": ["structure search with the learned potential PET-MAD and D3 (114 atoms): 270 s on 16 vCPUs (AMD EPYC).", "r²SCAN+rVV10 potentials and edges of a bulk crystal in our DFT code, 2 runs (2 to 20 atoms): 4 to 8 s each on 16 vCPUs (AMD EPYC).", "HSE06 band edges of a bulk crystal in our DFT code (2 atoms): 8 s on 16 vCPUs (AMD EPYC).", "HSE06 band edges of a bulk crystal in our DFT code (20 atoms): 29 s on 60 vCPUs (AMD EPYC).", "r²SCAN+rVV10 relaxation of a slab in our DFT code, 3 runs (44 to 114 atoms): 26 to 258 s each on 16 vCPUs (AMD EPYC).", "r²SCAN+rVV10 single point of a slab in our DFT code, 3 runs (44 to 114 atoms): 52 to 187 s each on 16 vCPUs (AMD EPYC)."]}